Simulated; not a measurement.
{"subject": "Diffusion of S along the Σ3 (112)[1-10] symmetric tilt boundary of Ir (fcc)", "series": ["Solutes and the host's own atoms diffusing along the Σ3 (112)[1-10] symmetric tilt boundary of Ir (fcc), in which the moving element changes", "Diffusion of S along grain boundaries of Ir (fcc), in which the boundary changes", "Diffusion of S along the Σ3 (112)[1-10] symmetric tilt boundary of metals, in which the host changes"], "method": "Plane-wave PAW r²SCAN, at a cutoff of 570 eV, with no spin–orbit coupling, zero-point energy, tunnelling or entropy. The periodic cell has 128 sites and one defect, 8.6 Å from its images. Its size is fixed, as are the atoms at its second boundary, 12.8 Å away. The perfect crystal's cell has 108 sites, and meshes that are about as dense. A learned potential proposed the defect's forms and the hops between them, some of several atoms at once, within about 4.5 Å of the boundary. An optimiser of ours then relaxed on r²SCAN's forces the forms that might be lowest, and the forms and saddles of the lowest routes, aiming at 0.03 eV/Å, on 5 k-points and with a Gaussian smearing of 0.25 eV. Those runs had no spin. It passed by those of the host's hops that the potential, corrected by the case's DFT results, put about 0.3 eV or more under their route's top. Hops in which atoms pass from site to site in a ring round the cell were left out. Each relaxed hop was traced from end to end, in steps that move no atom by more than about 1 Å, so a short one may have no points but its ends and its top. No frequencies were calculated. Each energy is a single point on 31 k-points, with a search for lower electronic states, extrapolated from a smearing of 0.15 eV. There the program solves a few k-points and interpolates to the rest, and the search's trials take a coarser mesh. The other methods are such single points on r²SCAN's deciding structures, on 31 k-points, scaled to their own volume of Ir: PBEsol (330 eV, lengths × 0.9959) and RPBE (330 eV, lengths × 1.011). Lengths, charges and moments are r²SCAN's. A route is a chain of hops that carries S on without end, at least partly along the named direction, and its migration barrier is its highest point over that defect's lowest form. A guest and its vacancy or extra atom travel together, within about half the cell's width, so routes on which they part are left out. Each activation energy counts from the lowest state in its own cell, so where the boundary binds the mover it can have a higher one than the crystal and still carry more. An activation energy adds the cost of forming that defect from the lowest state of S in the same cell, with the host's atoms taken from or given to the perfect crystal.", "known_errors": "In random cases without a gap, a second search, twice as hard and on another potential, changed the easiest direction's value by 0.03 eV on average (2% of the mean value), and by over 0.1 eV in 4 of 32, and the other direction's by 0.02 eV on average (1% of the mean value), and by over 0.1 eV in 3 of 32. In tests, mostly of metals' grain boundaries, a new search in a cell of about twice the area changed the easiest direction's value by 0.15 eV on average (8% of the mean value), and by over 0.1 eV in 7 of 12, and the other direction's by 0.13 eV on average (6% of the mean value), and by over 0.1 eV in 3 of 11. One ordered boundary or interface at 0 K isn't a real one, which is more disordered and has many routes.", "lab_check": "This sort missed its lab check, of activation energies in metals. Differences between guests in one metal were off by 0.41 eV, or 148% of their measured size. Differences between metals' self-diffusion were off by 0.50 eV, or 54% of their measured size. Most guests' measurements are of the triple product, which includes segregation, and were compared with the route's top over the guest in the perfect crystal. The median of three of our higher-energy boundaries stood for a polycrystal. Each was taken in its easiest direction, though a real polycrystal needs the harder ones too.", "clean_boundary": {"method": "r²SCAN", "crystal": "fcc", "sigma": 3, "disorientation_deg": 60.0, "energy_J_m2": 0.97, "excess_volume_A": 0.23, "work_of_separation_J_m2": 4.98, "roomiest_hole_radius_A": 2.07, "roomiest_hole_radius_in_the_bulk_A": 1.92, "repeat_in_coincidence_cells": 1, "found_by": "A search of 2,336 trials on interatomic potentials, ranked by the learned PET-MAD, varied the grains' slide, the boundary's number of atoms and its repeat, at the crystal's composition. r²SCAN relaxed the lowest candidates, and this is the lowest of those that ended soundly, or the simplest that ties with it."}, "in_the_perfect_crystal": [{"defect": "S on a site", "searched": {"PET-MAD": {"starts": 5, "forms": 2}, "r²SCAN": {"forms": 2}}, "forms": [{"form": "A", "S": {"neighbours_A": {"Ir": [2.34, 2.34, 2.35, 2.35]}, "next_atom_beyond_those_A": 2.83, "Voronoi_volume_A3": 14.2, "from_the_nearest_Ir_site_A": 0.62, "Bader_charge_e": -0.19}, "over_the_lowest_form_eV": {"r²SCAN": 0.0}}, {"form": "B", "S": {"neighbours_A": {"Ir": [2.3, 2.31, 2.31]}, "next_atom_beyond_those_A": 2.79, "Voronoi_volume_A3": 14.3, "from_the_nearest_Ir_site_A": 0.58, "Bader_charge_e": -0.17}, "over_the_lowest_form_eV": {"r²SCAN": 0.07}}], "lowest_form_over_the_lowest_state_of_S_here_eV": {"r²SCAN": 0.0, "PBEsol": 0.0, "RPBE": 0.0}}, {"defect": "S in place of Ir, with one Ir vacancy", "searched": {"PET-MAD": {"starts": 20, "forms": 9, "paths": 128}, "r²SCAN": {"forms": 2, "paths": 5, "further_tops_looked_at": 1}}, "forms": [{"form": "A", "S": {"neighbours_A": {"Ir": [2.35, 2.35, 2.35, 2.35]}, "next_atom_beyond_those_A": 2.92, "Voronoi_volume_A3": 16.8, "from_the_nearest_Ir_site_A": 0.96, "Bader_charge_e": -0.24}, "emptiest_Ir_site_before_it_was_emptied": {"neighbours_A": {"Ir": [2.72, 2.72, 2.72, 2.72, 2.72, 2.72, 2.72, 2.72, 2.72, 2.72, 2.72, 2.72]}, "next_atom_beyond_those_A": 3.84, "Voronoi_volume_A3": 14.2}, "nearest_atom_to_that_site_now_A": 1.76, "S_to_that_A": 1.76, "over_the_lowest_form_eV": {"r²SCAN": 0.0}}, {"form": "B", "S": {"neighbours_A": {"Ir": [2.27, 2.27, 2.5, 2.5]}, "next_atom_beyond_those_A": 2.82, "Voronoi_volume_A3": 15.8, "from_the_nearest_Ir_site_A": 0.6, "Bader_charge_e": -0.19}, "emptiest_Ir_site_before_it_was_emptied": {"neighbours_A": {"Ir": [2.72, 2.72, 2.72, 2.72, 2.72, 2.72, 2.72, 2.72, 2.72, 2.72, 2.72, 2.72]}, "next_atom_beyond_those_A": 3.84, "Voronoi_volume_A3": 14.2}, "nearest_atom_to_that_site_now_A": 2.52, "S_to_that_A": 2.52, "over_the_lowest_form_eV": {"r²SCAN": 0.45}}], "lowest_form_over_the_lowest_state_of_S_here_eV": {"r²SCAN": 0.74, "PBEsol": 1.05, "RPBE": 0.8}, "main_hops": [{"hop": 1, "between_forms": ["B", "A"], "atoms_that_move_A": [["Ir", 2.68]], "Ir_at_the_top": {"neighbours_A": {"S": [2.28], "Ir": [2.53, 2.57, 2.59, 2.8, 2.84, 2.86]}, "next_atom_beyond_those_A": 3.28, "Voronoi_volume_A3": 17.6, "Bader_charge_e": 0.11}, "top_over_its_two_ends_eV": {"r²SCAN": [1.52, 1.97]}, "top_over_the_lowest_form_eV": {"r²SCAN": 1.97}}], "lowest_route_in_any_direction": {"hops_in_a_repeat": 7, "repeat_A": 2.72, "highest_hop": 1, "migration_barrier_eV": {"r²SCAN": 1.97, "PBEsol": 1.97, "RPBE": 1.83}}}, {"defect": "S as an interstitial, or on a site beside an interstitial Ir atom", "not_calculated": "The learned potential put this defect's forms, and any routes that it found, over 1 eV above another's."}], "at_the_boundary": [{"defect": "S on a site", "searched": {"PET-MAD": {"starts": 22, "forms": 7}, "r²SCAN": {"forms": 2}}, "forms": [{"form": "A", "S": {"height_A": 1.32, "neighbours_A": {"Ir": [2.3, 2.31, 2.39]}, "next_atom_beyond_those_A": 2.69, "Voronoi_volume_A3": 15.8, "from_the_nearest_Ir_site_A": 0.78, "Bader_charge_e": -0.2}, "over_the_lowest_form_eV": {"r²SCAN": 0.0}}, {"form": "B", "S": {"height_A": 0.41, "neighbours_A": {"Ir": [2.28, 2.29, 2.3]}, "next_atom_beyond_those_A": 2.86, "Voronoi_volume_A3": 15.5, "from_the_nearest_Ir_site_A": 0.63, "Bader_charge_e": -0.2}, "over_the_lowest_form_eV": {"r²SCAN": 0.06}}], "lowest_form_over_the_lowest_state_of_S_here_eV": {"r²SCAN": 0.0, "PBEsol": 0.0, "RPBE": 0.0}}, {"defect": "S in place of Ir, with one Ir vacancy", "searched": {"PET-MAD": {"starts": 148, "forms": 149, "paths": 1311}, "r²SCAN": {"forms": 15, "paths": 13, "further_tops_looked_at": 20}}, "forms": [{"form": "A", "S": {"height_A": 0.07, "neighbours_A": {"Ir": [2.29, 2.29, 2.3, 2.36]}, "next_atom_beyond_those_A": 3.11, "Voronoi_volume_A3": 17.4, "from_the_nearest_Ir_site_A": 1.34, "Bader_charge_e": -0.23}, "emptiest_Ir_site_before_it_was_emptied": {"height_A": 1.37, "neighbours_A": {"Ir": [2.62, 2.62, 2.67, 2.69, 2.69, 2.69, 2.69, 2.69, 2.69, 2.72, 2.72]}, "next_atom_beyond_those_A": 3.75, "Voronoi_volume_A3": 14.3}, "nearest_atom_to_that_site_now_A": 1.68, "S_to_that_A": 1.68, "over_the_lowest_form_eV": {"r²SCAN": 0.0}}, {"form": "B", "S": {"height_A": 0.22, "neighbours_A": {"Ir": [2.28, 2.29, 2.36, 2.39]}, "next_atom_beyond_those_A": 3.05, "Voronoi_volume_A3": 17.2, "from_the_nearest_Ir_site_A": 1.4, "Bader_charge_e": -0.25}, "emptiest_Ir_site_before_it_was_emptied": {"height_A": 1.37, "neighbours_A": {"Ir": [2.62, 2.62, 2.67, 2.69, 2.69, 2.69, 2.69, 2.69, 2.69, 2.72, 2.72]}, "next_atom_beyond_those_A": 3.75, "Voronoi_volume_A3": 14.3}, "nearest_atom_to_that_site_now_A": 1.7, "S_to_that_A": 1.7, "over_the_lowest_form_eV": {"r²SCAN": 0.29}}, {"form": "C", "S": {"height_A": 0.17, "neighbours_A": {"Ir": [2.22, 2.28, 2.47, 2.54]}, "next_atom_beyond_those_A": 3.05, "Voronoi_volume_A3": 17.7, "from_the_nearest_Ir_site_A": 0.91, "Bader_charge_e": -0.24}, "emptiest_Ir_site_before_it_was_emptied": {"height_A": 1.37, "neighbours_A": {"Ir": [2.62, 2.62, 2.67, 2.69, 2.69, 2.69, 2.69, 2.69, 2.69, 2.72, 2.72]}, "next_atom_beyond_those_A": 3.75, "Voronoi_volume_A3": 14.3}, "nearest_atom_to_that_site_now_A": 1.95, "S_to_that_A": 1.95, "over_the_lowest_form_eV": {"r²SCAN": 0.32}}, {"form": "D", "S": {"height_A": 0.71, "neighbours_A": {"Ir": [2.25, 2.31, 2.35, 2.4]}, "next_atom_beyond_those_A": 2.86, "Voronoi_volume_A3": 15.7, "from_the_nearest_Ir_site_A": 0.77, "Bader_charge_e": -0.25}, "emptiest_Ir_site_before_it_was_emptied": {"height_A": 2.01, "neighbours_A": {"Ir": [2.69, 2.69, 2.69, 2.72, 2.72, 2.72, 2.72, 2.74, 2.74, 2.77, 2.8]}, "next_atom_beyond_those_A": 3.81, "Voronoi_volume_A3": 15.3}, "nearest_atom_to_that_site_now_A": 2.64, "S_to_that_A": 3.08, "over_the_lowest_form_eV": {"r²SCAN": 1.13}}, {"form": "E", "S": {"height_A": 0.68, "neighbours_A": {"Ir": [2.28, 2.29, 2.32, 2.43, 2.45]}, "next_atom_beyond_those_A": 2.78, "Voronoi_volume_A3": 13.6, "from_the_nearest_Ir_site_A": 0.61, "Bader_charge_e": -0.27}, "emptiest_Ir_site_before_it_was_emptied": {"height_A": 0.54, "neighbours_A": {"Ir": [2.62, 2.62, 2.67, 2.67, 2.69, 2.69, 2.69, 2.72, 2.72, 2.77]}, "next_atom_beyond_those_A": 3.5, "Voronoi_volume_A3": 15.2}, "nearest_atom_to_that_site_now_A": 1.75, "S_to_that_A": 3.12, "host_atoms_well_off_their_sites": 1, "over_the_lowest_form_eV": {"r²SCAN": 1.16}}, {"form": "F", "S": {"height_A": 0.75, "neighbours_A": {"Ir": [2.25, 2.3, 2.31, 2.42, 2.53]}, "next_atom_beyond_those_A": 3.14, "Voronoi_volume_A3": 15.8, "from_the_nearest_Ir_site_A": 1.0, "Bader_charge_e": -0.27}, "emptiest_Ir_site_before_it_was_emptied": {"height_A": 2.01, "neighbours_A": {"Ir": [2.69, 2.69, 2.69, 2.72, 2.72, 2.72, 2.72, 2.74, 2.74, 2.77, 2.8]}, "next_atom_beyond_those_A": 3.81, "Voronoi_volume_A3": 15.3}, "nearest_atom_to_that_site_now_A": 1.44, "S_to_that_A": 2.94, "host_atoms_well_off_their_sites": 1, "over_the_lowest_form_eV": {"r²SCAN": 1.44}}, {"form": "G", "S": {"height_A": 1.07, "neighbours_A": {"Ir": [2.17, 2.27, 2.29]}, "next_atom_beyond_those_A": 2.79, "Voronoi_volume_A3": 17.0, "from_the_nearest_Ir_site_A": 0.93, "Bader_charge_e": -0.22}, "emptiest_Ir_site_before_it_was_emptied": {"height_A": 2.01, "neighbours_A": {"Ir": [2.69, 2.69, 2.69, 2.72, 2.72, 2.72, 2.72, 2.74, 2.74, 2.77, 2.8]}, "next_atom_beyond_those_A": 3.81, "Voronoi_volume_A3": 15.3}, "nearest_atom_to_that_site_now_A": 1.59, "S_to_that_A": 2.04, "host_atoms_well_off_their_sites": 1, "over_the_lowest_form_eV": {"r²SCAN": 1.45}}], "lowest_form_over_the_lowest_state_of_S_here_eV": {"r²SCAN": 0.62, "PBEsol": 0.91, "RPBE": 0.66}, "main_hops": [{"hop": 1, "between_forms": ["one that isn't listed", "one that isn't listed"], "atoms_that_move_A": [["Ir", 1.6], ["S", 1.34]], "S_at_the_top": {"height_A": 1.19, "neighbours_A": {"Ir": [2.26, 2.27, 2.4, 2.62, 2.67, 2.71]}, "next_atom_beyond_those_A": 3.18, "Voronoi_volume_A3": 15.7, "Bader_charge_e": -0.23}, "top_over_the_lowest_form_eV": {"r²SCAN": 1.64}}, {"hop": 2, "between_forms": ["C", "one that isn't listed"], "atoms_that_move_A": [["Ir", 2.42], ["S", 0.85]], "S_at_the_top": {"height_A": 0.15, "neighbours_A": {"Ir": [2.23, 2.23, 2.24, 2.41]}, "next_atom_beyond_those_A": 2.75, "Voronoi_volume_A3": 14.7, "Bader_charge_e": -0.26}, "top_over_the_lowest_form_eV": {"r²SCAN": 1.64}}, {"hop": 3, "between_forms": ["one that isn't listed", "B"], "atoms_that_move_A": [["S", 2.12], ["Ir", 1.63]], "S_at_the_top": {"height_A": 0.49, "neighbours_A": {"Ir": [2.25, 2.29, 2.29, 2.41, 2.66, 2.66]}, "next_atom_beyond_those_A": 2.96, "Voronoi_volume_A3": 13.6, "Bader_charge_e": -0.25}, "top_over_the_lowest_form_eV": {"r²SCAN": 1.72}}, {"hop": 4, "between_forms": ["C", "G"], "atoms_that_move_A": [["Ir", 1.69], ["S", 1.17]], "S_at_the_top": {"height_A": 0.95, "neighbours_A": {"Ir": [2.18, 2.29, 2.38, 2.5]}, "next_atom_beyond_those_A": 3.04, "Voronoi_volume_A3": 17.0, "Bader_charge_e": -0.23}, "top_over_its_two_ends_eV": {"r²SCAN": [1.4, 0.27]}, "top_over_the_lowest_form_eV": {"r²SCAN": 1.72}}, {"hop": 5, "between_forms": ["F", "D"], "atoms_that_move_A": [["Ir", 1.4]], "Ir_at_the_top": {"height_A": 0.77, "neighbours_A": {"S": [2.26], "Ir": [2.53, 2.53, 2.66, 2.7, 2.74, 2.95]}, "next_atom_beyond_those_A": 3.04, "Voronoi_volume_A3": 17.4, "Bader_charge_e": 0.06}, "top_over_its_two_ends_eV": {"r²SCAN": [0.3, 0.61]}, "top_over_the_lowest_form_eV": {"r²SCAN": 1.74}}, {"hop": 6, "between_forms": ["E", "B"], "atoms_that_move_A": [["S", 1.98], ["Ir", 1.56]], "S_at_the_top": {"height_A": 0.17, "neighbours_A": {"Ir": [2.23, 2.26, 2.28, 2.42, 2.49]}, "next_atom_beyond_those_A": 2.9, "Voronoi_volume_A3": 14.1, "Bader_charge_e": -0.25}, "top_over_its_two_ends_eV": {"r²SCAN": [0.59, 1.46]}, "top_over_the_lowest_form_eV": {"r²SCAN": 1.75}}], "lowest_route_along_[1-10]": {"hops_in_a_repeat": 7, "repeat_A": {"[1-10]": 2.72, "[11-1]": 0.0}, "highest_hop": 6, "migration_barrier_eV": {"r²SCAN": 1.75, "PBEsol": 1.65, "RPBE": 1.6}}, "lowest_route_along_[11-1]": {"hops_in_a_repeat": 20, "repeat_A": {"[1-10]": 0.0, "[11-1]": 6.66}, "highest_hop": 5, "migration_barrier_eV": {"r²SCAN": 1.74, "PBEsol": 1.74, "RPBE": 1.53}}}, {"defect": "S as an interstitial, or on a site beside an interstitial Ir atom", "searched": {"PET-MAD": {"starts": 135, "forms": 41, "paths": 452}, "r²SCAN": {"forms": 4, "paths": 5, "further_tops_looked_at": 10}}, "forms": [{"form": "A", "S": {"height_A": 0.44, "neighbours_A": {"Ir": [2.18, 2.22, 2.22, 2.31, 2.31, 2.43, 2.43]}, "next_atom_beyond_those_A": 2.82, "Voronoi_volume_A3": 10.8, "from_the_nearest_Ir_site_A": 1.97, "Bader_charge_e": -0.29}, "over_the_lowest_form_eV": {"r²SCAN": 0.0}}, {"form": "B", "S": {"height_A": 0.09, "neighbours_A": {"Ir": [2.19, 2.2, 2.22, 2.22, 2.24]}, "next_atom_beyond_those_A": 3.2, "Voronoi_volume_A3": 12.8, "from_the_nearest_Ir_site_A": 1.62, "Bader_charge_e": -0.22}, "over_the_lowest_form_eV": {"r²SCAN": 0.1}}], "lowest_form_over_the_lowest_state_of_S_here_eV": {"r²SCAN": 0.71, "PBEsol": 0.58, "RPBE": 0.68}, "main_hops": [{"hop": 1, "between_forms": ["A", "B"], "atoms_that_move_A": [["S", 1.41]], "S_at_the_top": {"height_A": 0.39, "neighbours_A": {"Ir": [2.12, 2.17, 2.18, 2.2]}, "next_atom_beyond_those_A": 2.66, "Voronoi_volume_A3": 12.3, "Bader_charge_e": -0.2}, "top_over_its_two_ends_eV": {"r²SCAN": [0.52, 0.42]}, "top_over_the_lowest_form_eV": {"r²SCAN": 0.52}}, {"hop": 2, "between_forms": ["A", "A"], "atoms_that_move_A": [["S", 3.45]], "S_at_the_top": {"height_A": 1.08, "neighbours_A": {"Ir": [2.07, 2.08, 2.13, 2.15]}, "next_atom_beyond_those_A": 2.92, "Voronoi_volume_A3": 13.3, "Bader_charge_e": -0.13}, "top_over_its_two_ends_eV": {"r²SCAN": [3.03, 3.03]}, "top_over_the_lowest_form_eV": {"r²SCAN": 3.03}}], "lowest_route_along_[1-10]": {"hops_in_a_repeat": 2, "repeat_A": {"[1-10]": 2.72, "[11-1]": 0.0}, "highest_hop": 1, "migration_barrier_eV": {"r²SCAN": 0.52, "PBEsol": 0.63, "RPBE": 0.48}}, "lowest_route_along_[11-1]": {"hops_in_a_repeat": 2, "repeat_A": {"[1-10]": 0.0, "[11-1]": 6.66}, "highest_hop": 2, "migration_barrier_eV": {"r²SCAN": 3.03, "PBEsol": 3.53, "RPBE": 2.82}}}], "result": {"in the perfect crystal": {"carried_in_r²SCAN_by": "S in place of Ir, with one Ir vacancy", "activation_energy_eV": {"r²SCAN": 2.72, "PBEsol": 3.02, "RPBE": 2.62}}, "along [1-10]": {"carried_in_r²SCAN_by": "S as an interstitial, or on a site beside an interstitial Ir atom", "activation_energy_eV": {"r²SCAN": 1.22, "PBEsol": 1.21, "RPBE": 1.17}}, "along [11-1]": {"carried_in_r²SCAN_by": "S in place of Ir, with one Ir vacancy", "activation_energy_eV": {"r²SCAN": 2.36, "PBEsol": 2.65, "RPBE": 2.19}}, "segregation_energy_eV_negative_if_bound": {"r²SCAN": -1.16, "PBEsol": -1.12, "RPBE": -1.05}, "easiest_top_over_the_lowest_state_in_the_perfect_crystal_eV": {"r²SCAN": 0.06, "PBEsol": 0.09, "RPBE": 0.11}, "easiest_direction_less_the_perfect_crystal_eV": {"r²SCAN": -1.49, "PBEsol": -1.81, "RPBE": -1.46}, "agreement": "The methods agree on the sign. In r²SCAN, PBEsol and RPBE the activation energy is lower along the boundary. They span 0.35 eV, or 19% of the largest.", "with_the_segregation_energy_counted": {"about": "That difference plus the segregation energy is the change in the activation energy of the flux of S, while it's dilute and in equilibrium with the perfect crystal. A strongly bound one soon fills its sites, and then gains less.", "easiest_direction_less_the_perfect_crystal_eV": {"r²SCAN": -2.66, "PBEsol": -2.93, "RPBE": -2.51}, "agreement": "The methods agree on the sign. In r²SCAN, PBEsol and RPBE that flux has a lower activation energy along the boundary. They span 0.42 eV, or 14% of the largest."}, "log10_rates": {"about": "The common logarithm of (kT/h) exp(−E/kT), per second, with that activation energy as E. The prefactor is assumed, and entropies and correlation are left out, so it may be off by a few powers of ten.", "at_100_C": {"easiest direction": {"r²SCAN": -3.6, "PBEsol": -3.5, "RPBE": -2.9, "spread": 0.7}, "perfect crystal": {"r²SCAN": -23.8, "PBEsol": -27.9, "RPBE": -22.5, "spread": 5.4}}, "at_400_C": {"easiest direction": {"r²SCAN": 4.0, "PBEsol": 4.1, "RPBE": 4.4, "spread": 0.4}, "perfect crystal": {"r²SCAN": -7.2, "PBEsol": -9.5, "RPBE": -6.5, "spread": 3.0}}}}, "structures": {"of": "S as an interstitial, or on a site beside an interstitial Ir atom, at the boundary, relaxed in r²SCAN", "cell_A": [[5.4376, 6.6597, 0.0], [-5.4376, 6.6597, 0.0], [0.0, 0.0, 25.5687]], "boundary_at_z_A": 12.78, "symbols": "Ir Ir Ir Ir Ir Ir Ir Ir Ir Ir Ir Ir Ir Ir Ir Ir Ir Ir Ir Ir Ir Ir Ir Ir Ir Ir Ir Ir Ir Ir Ir Ir Ir Ir Ir Ir Ir Ir Ir Ir Ir Ir Ir Ir Ir Ir Ir Ir Ir Ir Ir Ir Ir Ir Ir Ir Ir Ir Ir Ir Ir Ir Ir Ir Ir Ir Ir Ir Ir Ir Ir Ir Ir Ir Ir Ir Ir Ir Ir Ir Ir Ir Ir Ir Ir Ir Ir Ir Ir Ir Ir Ir Ir Ir Ir Ir Ir Ir Ir Ir Ir Ir Ir Ir Ir Ir Ir Ir Ir Ir Ir Ir Ir Ir Ir Ir Ir Ir Ir Ir Ir Ir Ir Ir Ir Ir Ir Ir S", "lowest_form_A": [[-0.68, 8.27, 0.54], [-2.04, 12.76, 1.37], [-2.04, 9.43, 24.2], [-0.68, 11.6, 25.03], [2.04, 1.61, 0.54], [0.68, 6.1, 1.37], [0.68, 2.77, 24.2], [2.04, 4.94, 25.03], [2.04, 8.27, 0.54], [0.68, 12.76, 1.37], [0.68, 9.43, 24.2], [2.04, 11.6, 25.03], [4.76, 8.27, 0.54], [3.4, 12.76, 1.37], [3.4, 9.43, 24.2], [4.76, 11.6, 25.03], [-0.68, 10.52, 2.0], [-2.04, 8.33, 2.83], [-0.68, 12.76, 3.68], [-2.04, 10.54, 4.38], [-0.68, 8.33, 5.2], [-2.04, 12.78, 6.01], [-0.68, 10.54, 6.72], [-2.04, 8.33, 7.54], [-0.68, 12.79, 8.32], [-2.04, 10.57, 9.06], [-0.7, 8.34, 9.89], [-1.98, 12.76, 10.68], [-0.65, 10.54, 11.37], [-2.04, 8.38, 12.24], [-1.98, 11.62, 13.35], [-0.7, 7.22, 14.2], [-2.05, 9.44, 14.84], [-0.68, 11.66, 15.67], [-2.04, 7.22, 16.51], [-0.68, 9.44, 17.22], [-2.04, 11.66, 18.03], [-0.69, 7.21, 18.86], [-2.04, 9.44, 19.56], [-0.68, 11.66, 20.37], [-2.04, 7.21, 21.2], [-0.68, 9.42, 21.88], [-2.04, 11.66, 22.74], [-0.68, 7.19, 23.57], [2.04, 3.86, 2.0], [0.68, 1.67, 2.83], [2.04, 6.1, 3.68], [0.68, 3.88, 4.38], [2.04, 1.67, 5.2], [0.67, 6.12, 6.01], [2.04, 3.88, 6.72], [0.68, 1.67, 7.55], [2.04, 6.13, 8.31], [0.68, 3.91, 9.06], [2.03, 1.64, 9.91], [0.61, 6.1, 10.68], [2.04, 3.82, 11.38], [0.67, 1.72, 12.24], [0.61, 4.96, 13.35], [2.04, 0.56, 14.17], [0.68, 2.78, 14.84], [2.04, 4.98, 15.71], [0.68, 0.56, 16.51], [2.04, 2.77, 17.22], [0.67, 5.0, 18.03], [2.04, 0.55, 18.85], [0.68, 2.78, 19.56], [2.04, 5.0, 20.37], [0.68, 0.55, 21.2], [2.04, 2.77, 21.89], [0.68, 5.0, 22.74], [2.04, 0.53, 23.58], [2.04, 10.52, 2.0], [0.68, 8.33, 2.83], [2.04, 12.76, 3.68], [0.68, 10.54, 4.37], [2.04, 8.33, 5.19], [0.69, 12.78, 6.0], [2.04, 10.55, 6.72], [0.68, 8.34, 7.54], [2.04, 12.78, 8.35], [0.68, 10.57, 9.05], [2.03, 8.39, 9.88], [0.68, 12.8, 10.74], [2.04, 10.6, 11.38], [0.65, 8.47, 12.28], [0.68, 11.7, 13.34], [2.04, 7.35, 14.34], [0.65, 9.49, 14.84], [2.04, 11.67, 15.65], [0.66, 7.22, 16.54], [2.04, 9.45, 17.22], [0.68, 11.65, 18.03], [2.04, 7.21, 18.85], [0.68, 9.44, 19.56], [2.04, 11.66, 20.38], [0.68, 7.21, 21.2], [2.04, 9.42, 21.88], [0.68, 11.65, 22.74], [2.04, 7.19, 23.57], [4.76, 10.52, 2.0], [3.4, 8.33, 2.83], [4.76, 12.76, 3.68], [3.4, 10.54, 4.37], [4.76, 8.33, 5.2], [3.39, 12.77, 5.99], [4.76, 10.54, 6.72], [3.4, 8.34, 7.54], [4.75, 12.79, 8.32], [3.39, 10.57, 9.05], [4.77, 8.34, 9.89], [3.4, 12.8, 10.75], [4.72, 10.54, 11.37], [3.42, 8.46, 12.28], [3.39, 11.7, 13.34], [4.78, 7.22, 14.2], [3.42, 9.49, 14.84], [4.76, 11.66, 15.67], [3.41, 7.22, 16.54], [4.76, 9.44, 17.22], [3.39, 11.65, 18.03], [4.76, 7.21, 18.86], [3.4, 9.45, 19.56], [4.75, 11.66, 20.37], [3.4, 7.21, 21.2], [4.76, 9.42, 21.88], [3.4, 11.65, 22.74], [4.76, 7.19, 23.57], [2.04, 6.47, 12.34]], "top_of_the_easiest_route_A": [[-0.68, 8.27, 0.54], [-2.04, 12.76, 1.37], [-2.04, 9.43, 24.2], [-0.68, 11.6, 25.03], [2.04, 1.61, 0.54], [0.68, 6.1, 1.37], [0.68, 2.77, 24.2], [2.04, 4.94, 25.03], [2.04, 8.27, 0.54], [0.68, 12.76, 1.37], [0.68, 9.43, 24.2], [2.04, 11.6, 25.03], [4.76, 8.27, 0.54], [3.4, 12.76, 1.37], [3.4, 9.43, 24.2], [4.76, 11.6, 25.03], [-0.68, 10.52, 1.99], [-2.04, 8.33, 2.83], [-0.68, 12.77, 3.67], [-2.05, 10.56, 4.37], [-0.69, 8.35, 5.19], [-2.03, 12.8, 5.98], [-0.69, 10.57, 6.71], [-2.06, 8.36, 7.54], [-0.71, 12.82, 8.36], [-2.06, 10.6, 9.04], [-0.7, 8.39, 9.91], [-2.09, 12.88, 10.85], [-0.72, 10.64, 11.34], [-2.05, 8.44, 12.24], [-2.02, 11.64, 13.38], [-0.69, 7.2, 14.19], [-2.03, 9.41, 14.83], [-0.68, 11.64, 15.67], [-2.02, 7.19, 16.51], [-0.67, 9.42, 17.24], [-2.02, 11.63, 18.05], [-0.67, 7.19, 18.85], [-2.03, 9.42, 19.58], [-0.67, 11.64, 20.38], [-2.03, 7.2, 21.2], [-0.67, 9.41, 21.89], [-2.03, 11.65, 22.74], [-0.68, 7.19, 23.57], [2.04, 3.86, 1.99], [0.68, 1.67, 2.83], [2.03, 6.11, 3.68], [0.67, 3.89, 4.36], [2.03, 1.69, 5.2], [0.67, 6.15, 5.99], [2.03, 3.91, 6.7], [0.67, 1.69, 7.54], [2.05, 6.15, 8.27], [0.67, 3.9, 9.01], [2.02, 1.7, 9.92], [0.64, 6.1, 10.41], [2.03, 3.91, 11.37], [0.68, 1.77, 12.25], [0.61, 4.82, 13.46], [2.05, 0.54, 14.16], [0.71, 2.7, 14.91], [2.06, 4.95, 15.72], [0.69, 0.52, 16.52], [2.06, 2.75, 17.23], [0.69, 4.98, 18.04], [2.05, 0.53, 18.85], [0.69, 2.77, 19.57], [2.05, 4.98, 20.38], [0.69, 0.54, 21.2], [2.04, 2.76, 21.89], [0.68, 4.99, 22.74], [2.04, 0.53, 23.58], [2.04, 10.52, 1.99], [0.68, 8.34, 2.83], [2.02, 12.77, 3.67], [0.67, 10.55, 4.36], [2.03, 8.35, 5.19], [0.66, 12.79, 6.01], [2.02, 10.57, 6.71], [0.67, 8.37, 7.54], [2.02, 12.82, 8.35], [0.66, 10.61, 9.05], [2.03, 8.43, 9.89], [0.64, 12.86, 10.76], [2.05, 10.66, 11.34], [0.65, 8.74, 12.41], [0.67, 11.68, 13.34], [2.13, 7.29, 14.26], [0.68, 9.46, 14.93], [2.05, 11.64, 15.66], [0.7, 7.21, 16.53], [2.06, 9.43, 17.24], [0.69, 11.63, 18.05], [2.05, 7.19, 18.85], [0.69, 9.43, 19.57], [2.04, 11.64, 20.39], [0.69, 7.2, 21.2], [2.04, 9.41, 21.89], [0.68, 11.65, 22.74], [2.04, 7.19, 23.57], [4.75, 10.52, 2.0], [3.4, 8.33, 2.83], [4.75, 12.77, 3.68], [3.39, 10.56, 4.37], [4.75, 8.35, 5.2], [3.36, 12.8, 5.97], [4.74, 10.57, 6.7], [3.39, 8.36, 7.54], [4.7, 12.82, 8.27], [3.38, 10.61, 9.03], [4.74, 8.37, 9.92], [3.4, 12.86, 10.75], [4.75, 10.62, 11.36], [3.45, 8.52, 12.26], [3.39, 11.67, 13.34], [4.78, 7.2, 14.17], [3.44, 9.45, 14.86], [4.76, 11.62, 15.71], [3.43, 7.19, 16.54], [4.77, 9.41, 17.24], [3.4, 11.63, 18.05], [4.78, 7.19, 18.87], [3.41, 9.43, 19.57], [4.76, 11.64, 20.38], [3.4, 7.2, 21.2], [4.76, 9.41, 21.89], [3.4, 11.65, 22.74], [4.76, 7.19, 23.58], [1.18, 6.63, 12.39]]}, "run_times": ["search for forms and paths on the learned potential PET-MAD, 33 runs (107 to 129 atoms): 2 to 1,494 s each on 8 vCPUs (AMD EPYC, Intel Xeon).", "search for forms and paths on the learned potential PET-MAD, 2 runs (127 to 129 atoms): 5,136 to 6,433 s each on 16 vCPUs (AMD EPYC, Intel Xeon).", "force constants on the learned potential PET-MAD, from which DFT's optimiser starts, 20 runs (127 to 129 atoms): 34 to 150 s each on 8 vCPUs (AMD EPYC, Intel Xeon).", "r²SCAN relaxations of forms, paths and saddles in the DFT code, 30 runs (127 to 129 atoms): 14 to 177 s each on one H100.", "r²SCAN single point, with a search for lower electronic states, in the DFT code, 21 runs (108 to 129 atoms): 40 to 69 s each on one H100.", "PBEsol stresses of the perfect crystal, for its lattice, in the DFT code (1 atoms): 5 s on 16 vCPUs (AMD EPYC).", "PBEsol single point, with a search for lower electronic states, in the DFT code, 10 runs (127 to 129 atoms): 20 to 34 s each on one H100.", "RPBE stresses of the perfect crystal, for its lattice, in the DFT code (1 atoms): 5 s on 16 vCPUs (AMD EPYC).", "RPBE single point, with a search for lower electronic states, in the DFT code, 10 runs (127 to 129 atoms): 21 to 32 s each on one H100.", "r²SCAN single point, with a search for lower electronic states, in the DFT code, 2 runs (108 to 128 atoms): 49 to 52 s each on one H200.", "PBEsol single point, with a search for lower electronic states, in the DFT code (128 atoms): 22 s on one H200.", "RPBE single point, with a search for lower electronic states, in the DFT code (128 atoms): 20 s on one H200.", "r²SCAN relaxations of forms, paths and saddles in the DFT code, 10 runs (107 to 108 atoms): 375 to 4,251 s each on 8 vCPUs (AMD EPYC, Intel Xeon).", "PBEsol single point, with a search for lower electronic states, in the DFT code, 4 runs (107 to 108 atoms): 181 to 254 s each on 8 vCPUs (AMD EPYC, AMD EPYC 9755, Intel Xeon).", "RPBE single point, with a search for lower electronic states, in the DFT code, 4 runs (107 to 108 atoms): 178 to 270 s each on 8 vCPUs (AMD EPYC, AMD EPYC 9755).", "r²SCAN single point, with a search for lower electronic states, in the DFT code, 3 runs (107 atoms): 384 to 700 s each on 16 vCPUs (AMD EPYC, AMD EPYC 9755)."]}